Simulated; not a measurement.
{"formula": "Sr5Ti2N6", "space_group": "P-1", "property": "Bader charges", "method": {"name": "r²SCAN, with Bader's analysis of the density", "program": "our DFT code", "known_error": "In our tests on over 100 crystals, our DFT code's and VASP's mean charges of an element differed by 0.01 e in the median, and by about 0.3 e at most, in perchlorates, where our DFT code's match a calculation with all the electrons."}, "notes": ["Sites are numbered by element in the order of the structure's list, and are given only where an element's atoms differ by 0.05 e or more.", "A Bader charge is not an oxidation state: in a salt it's usually smaller, and in an alloy it also counts how the atoms share the space.", "Our own script averages the atoms' charges, and gives any maximum of the density on a bond between two like atoms of a non-metal or metalloid to those atoms.", "The remaining notes are on the crystal's structure and ground state.", "The gap in r²SCAN is typically 20 to 30% too narrow, by our tests."], "caution": "The crystal's structure or ground state is in some doubt; see the notes after the results.", "values": {"mean_charges_e": {"Sr": 1.43, "Ti": 1.9, "N": -1.83}, "charges_of_unlike_sites_e": {"N1": -1.8, "N2": -1.82, "N3": -1.84, "N4": -1.87, "N5": -1.83, "N6": -1.82}, "mean_basin_volumes_Å3": {"Sr": 18.7, "Ti": 8.8, "N": 19.4}}, "structure": {"cell": {"a": 6.194, "b": 9.22, "c": 9.28, "alpha": 106.29, "beta": 103.01, "gamma": 107.67}, "sites": [["Sr", "2i", 0.0352, 0.2096, 0.0392], ["Sr", "2i", 0.1429, 0.3536, 0.4402], ["Sr", "2i", 0.1862, 0.9339, 0.3969], ["Sr", "2i", 0.1872, 0.4922, 0.8554], ["Sr", "2i", 0.4422, 0.0901, 0.871], ["Ti", "2i", 0.4226, 0.6497, 0.3034], ["Ti", "2i", 0.4582, 0.7422, 0.7044], ["N", "2i", 0.2209, 0.6713, 0.136], ["N", "2i", 0.2396, 0.7654, 0.8127], ["N", "2i", 0.2565, 0.0637, 0.1928], ["N", "2i", 0.2587, 0.1912, 0.65], ["N", "2i", 0.2822, 0.6835, 0.4763], ["N", "2i", 0.4503, 0.4344, 0.262]], "relaxed_in": "r²SCAN", "starting_structure": "a guess, made by putting other elements into another crystal's structure, and relaxing or resizing it with learned potentials"}, "ground_state": {"method": "r²SCAN", "program": "our DFT code", "energy_above_hull_meV_per_atom": 0, "magnetic_order": "none"}, "notes_on_the_results": {"notes": ["The remaining notes are on the crystal's structure and ground state.", "Learned potentials relaxed some other structures of this formula and put them higher, and DFT didn't calculate them, so one may still be lower."]}, "run_times": {"this_property": ["Our DFT code, r²SCAN single point with Bader charges (26 atoms, 96 k-points): 23 s on 16 vCPUs (AMD EPYC)."]}}